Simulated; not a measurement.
{"material": "P6/mmm TaB₂(10-11) on R-3c Ga₂O₃(0001)", "family": "metals on semiconductors and insulators", "design": {"substrate": "Ga2O3 R-3c", "film": "TaB2", "fit": 1}, "method": "One abrupt interface between two stoichiometric slabs in vacuum, at 0 K, with the film strained to the substrate. Indices are on the axes of each space group's standard setting. Each crystal was relaxed beforehand in r²SCAN+rVV10 in VASP. The learned potential PET-MAD ranked its faces and endings, and with D3 chose the arrangement, and but for magnetic metals and some other magnets set the film's thinning and inner displacements and each slab's far face, which DFT holds as they are. r²SCAN+rVV10 in our DFT code (PAW, 480 eV, dipole correction) relaxed up to 6 Å on each side of the interface, and the same atoms of each slab alone, for up to three pairs of endings. The values are those of the pair with the highest work of separation less the cost of its two cuts, which is the potential's less what the bare slabs gain in DFT. Band edges are those of the unstrained bulk crystals in HSE06, plus any spin–orbit shift from r²SCAN in VASP, lined up by the atoms' potentials in each slab's middle, and followed to the interface along any field there.", "check_against_measurements": {"summary": "The barriers were compared with published measurements on 249 pairs, whatever face was measured and with a pair's two barriers related by its measured gap, and were 0.45 eV off for electrons and 0.53 for holes (root mean square), with the largest misses on wide gaps. Their differences between two substrates under one metal beat predicting none, though for electrons only narrowly without the gaps of over 5 eV, but those between two metals on one substrate didn't: they were 0.44 eV off against 0.38, though 70% of those measured at 0.2 eV or more had the right sign. The works were compared with those of 62 pairs, mostly from liquid drops on ceramics or glass and then raised by 28% (the median by which the solid metals' calculated surface energies exceed their liquids' measured surface tensions), and were 0.76 J/m² too high on average, most of all on nitrides, SiC and diamond, and their differences were worse than predicting none (1.04 against 0.54 J/m²). The dipole is unchecked. Where two metals' barriers were calculated to differ by 0.65 eV or more, the measured difference was typically a third of that, so a ranking of metals is the calculation's, and may not hold in real contacts. The 25 electron barriers that were calculated at 0.6 eV or less, with 1.5 eV or more for holes, were 0.5 eV too low on average. About a fifth of the library was added after this comparison: most of its magnets, ordered alloys and semimetals, every crystal of over 24 atoms, and those with Pr, Nd or a noble gas. Eleven electron barriers with those metals, seven of them Cr's, were then 0.77 eV off, or 0.43 without Cr on BN, which was 2.2 eV too low. Three more were stopped unfinished.", "properties": {"electron barrier": {"bar": "missed, with an error in a change of substrate of 0.63 eV, against a bar of 0.40 and 1.31 for predicting no change", "least_change_taken_as_resolved": "0.65 eV"}, "hole barrier": {"bar": "missed, with an error in a change of substrate of 0.80 eV, against a bar of 0.40 and 1.71 for predicting no change", "least_change_taken_as_resolved": "0.8 eV"}}, "failed": {"a barrier's change between two metals on one substrate": "an error of 0.44 eV, against a bar of 0.40 and 0.38 for predicting no change", "work of separation": "an error in a change of 1.04 J/m², against a bar of 0.45 and 0.54 for predicting no change"}}, "known_limit": "Against measurements of liquid metals on crystals with a gap, this method's works of separation did worse than predicting no change. They are those of ideal, clean faces, and can be many times the measured ones, above all on diamond, SiC and nitrides. Our DFT code often warns that a k-mesh, which is shifted off Γ, lacks the crystal's symmetry. For 107 bulk crystals with that warning, the HSE06 gaps were within 0.1 eV of VASP's. Its effect on the slabs is untested.", "warnings": ["Nothing tests how far the two crystals would react in time, or whether this interface could be grown. Other faces, endings or oxygen contents can give very different values."], "substrate": {"formula": "Ga2O3", "space_group": "R-3c", "lattice_lengths_A": [4.985, 4.985, 13.421], "face": "(0001)", "cells_in_the_ending": 1, "outer_planes_before_relaxing": "Ga, O₃ at 0.8 Å, Ga at 1.6 Å, Ga at 2.2 Å", "on_the_relaxed_bare_face": "each element's outermost atom lies at a depth of 0.0 Å for Ga and 0.1 Å for O", "hse06_gap_eV": 4.63, "r2scan_rvv10_gap_without_spin_orbit_coupling_eV": 3.53, "spin_orbit_coupling_included": true, "bare_ionisation_energy_eV": 7.95, "bare_electron_affinity_eV": 3.31}, "film": {"formula": "TaB2", "space_group": "P6/mmm", "lattice_lengths_A": [3.082, 3.082, 3.31], "face": "(10-11)", "cells_in_the_ending": 1, "outer_planes_before_relaxing": "B, Ta at 0.3 Å, B at 0.7 Å, B at 2.1 Å", "on_the_relaxed_bare_face": "each element's outermost atom lies at a depth of 0.0 Å for B and 0.4 Å for Ta", "note": "The lattice lengths are the unstrained crystal's, and the bare levels the strained film's.", "bare_work_function_eV": 4.5}, "fit": "5 cells of TaB₂(10-11) on 3 of Ga₂O₃(0001), with [4-51-3] along [10-10], in 64.6 Å² and 210 atoms; the film is strained by +1.5% and −2.9% in the plane and +0.7% along its normal", "values": {"electron_barrier_eV": 1.44, "hole_barrier_eV": 3.19, "work_of_separation_J_per_m2": 1.24, "shortest_distance_across_A": 2.08, "interface_dipole_eV": -0.25}, "standard_errors": {}, "definitions": {"electron_barrier_eV": "The substrate's conduction edge less the Fermi level.", "hole_barrier_eV": "The Fermi level less the substrate's valence edge.", "work_of_separation_J_per_m2": "The energy to part the interface into two relaxed slabs, with the film still strained.", "shortest_distance_across_A": "The shortest distance between an atom of the substrate and one of the film.", "interface_dipole_eV": "How far joining raises the film's levels against the substrate's, from where a common vacuum level puts them."}, "search": ["the learned potential PET-MAD, with D3's dispersion, relaxed 32 placings, and has a work of separation of 1.45 J/m² for this one", "Ga₂O₃ ends, before relaxing and in one cell of its face, in Ga, O₃ at 0.8 Å, Ga at 1.6 Å, Ga at 2.2 Å", "TaB₂ ends, before relaxing and in one cell of its face, in B, Ta at 0.3 Å, B at 0.7 Å, B at 2.1 Å"], "other_endings": [], "bonding": "shortest distance across 2.08 Å (B–Ga, the film's atom first); contacts within 1.17 times their covalent radii and 0.7 Å of both atoms' shortest: B–Ga 4.6 per nm² at 2.08–2.22 Å, Ta–O 4.6 per nm² at 2.33–2.61 Å", "structure": {"cell_A": [[0.0, 8.635, 0.0], [-7.478, -4.318, 0.0], [0.0, 0.0, 43.2]], "symbols": "Ga O O O Ga Ga O O O Ga Ga O O O Ga Ga O O O Ga Ga O O O Ga Ga O O O Ga Ga O O O Ga Ga O O O Ga Ga O O O Ga Ga O O O Ga Ga O O O Ga Ga O O O Ga Ga O O O Ga Ga O O O Ga Ga O O O Ga Ga O O O Ga Ga O O O Ga Ga O O O Ga Ga O O O Ga Ga O O O Ga Ga O O O Ga Ga O O O Ga Ga O O O Ga Ga O O O Ga B Ta B B Ta B B Ta B B Ta B B Ta B B Ta B B Ta B B Ta B B Ta B B Ta B B Ta B B Ta B B Ta B B Ta B B Ta B B Ta B B Ta B B Ta B B Ta B B Ta B B Ta B B Ta B B Ta B B Ta B B Ta B B Ta B B Ta B B Ta B B Ta B B Ta B", "substrate_atoms": 120, "positions_from_the_learned_potential_A": [[-4.99, 2.88, 6.97], [-3.22, 2.94, 7.11], [-5.92, 4.38, 7.11], [-0.83, 1.32, 7.11], [-2.49, 1.44, 8.0], [-2.49, 4.32, 8.35], [-1.73, 2.78, 9.35], [-4.03, 1.43, 9.35], [-1.72, 0.11, 9.35], [-4.99, 2.88, 10.2], [-2.49, 1.44, 10.77], [-5.74, 1.57, 11.6], [-3.47, 2.88, 11.6], [-5.74, 4.19, 11.6], [-2.49, 4.32, 12.42], [-4.99, 2.88, 13.01], [-4.23, 1.31, 13.83], [-4.01, 4.32, 13.83], [-1.74, 3.01, 13.83], [-2.49, 1.44, 14.66], [-2.49, 4.32, 15.25], [-3.25, 0.13, 16.07], [-0.98, 1.44, 16.07], [-3.25, 2.75, 16.07], [-4.99, 2.88, 16.89], [-2.49, 1.44, 17.48], [-4.22, 4.18, 18.34], [-6.49, 2.87, 18.31], [-4.23, 1.56, 18.36], [-2.5, 4.33, 19.16], [-5.01, 2.87, 19.74], [-3.26, 2.94, 20.66], [-5.98, 4.34, 20.47], [-0.77, 1.36, 20.44], [-2.49, 1.35, 21.19], [-2.52, 4.42, 22.01], [-1.96, 3.17, 23.35], [-4.2, 1.21, 23.21], [-1.74, 0.3, 22.55], [-5.01, 2.9, 23.27], [-0.0, 2.88, 6.97], [-5.71, -1.38, 7.11], [-0.94, 4.38, 7.11], [-3.32, 5.63, 7.11], [-4.99, 5.76, 8.0], [-4.99, 0.0, 8.35], [-4.22, -1.54, 9.35], [-6.53, -2.88, 9.35], [-4.21, 4.42, 9.35], [-0.0, 2.88, 10.2], [-4.99, -2.88, 10.77], [-0.76, 1.57, 11.6], [-5.97, -1.44, 11.6], [-0.76, 4.19, 11.6], [-4.99, -0.0, 12.42], [-0.0, 2.88, 13.01], [-6.72, -3.01, 13.83], [-6.5, -0.0, 13.83], [-4.23, -1.31, 13.83], [-4.99, 5.76, 14.66], [-4.99, -0.0, 15.25], [-5.74, 4.45, 16.07], [-3.47, 5.76, 16.07], [-5.74, -1.57, 16.07], [-0.0, 2.88, 16.89], [-4.99, 5.76, 17.48], [-6.73, -0.1, 18.36], [-1.53, 2.9, 18.33], [-6.72, -2.72, 18.28], [-4.98, -0.02, 19.14], [-0.0, 2.94, 19.72], [-5.75, -1.31, 20.54], [-1.02, 4.32, 20.68], [-3.26, 5.65, 20.59], [-5.03, -2.86, 21.48], [-5.08, -0.01, 21.98], [-4.32, -1.5, 22.9], [-6.62, -2.87, 22.64], [-4.27, 4.42, 22.62], [-0.1, 2.84, 23.33], [-2.49, 7.2, 6.97], [-0.73, 7.26, 7.11], [-3.43, 0.06, 7.11], [-5.82, 1.32, 7.11], [-0.0, 5.76, 8.0], [-0.0, 0.0, 8.35], [-6.71, 2.78, 9.35], [-1.54, 5.75, 9.35], [-6.7, 0.11, 9.35], [-2.49, -1.44, 10.2], [-0.0, 5.76, 10.77], [-3.25, 5.89, 11.6], [-0.98, 7.2, 11.6], [-3.25, -0.13, 11.6], [-0.0, 8.64, 12.42], [-2.49, 7.2, 13.01], [-1.74, 5.63, 13.83], [-1.51, -0.0, 13.83], [-6.72, 3.01, 13.83], [-0.0, 5.76, 14.66], [-0.0, 8.64, 15.25], [-0.76, 4.45, 16.07], [-5.97, 1.44, 16.07], [-0.76, 7.07, 16.07], [-2.49, 7.2, 16.89], [-0.0, 5.76, 17.48], [-1.73, -0.13, 18.32], [-4.0, -1.45, 18.31], [-1.73, 5.87, 18.33], [-7.45, -4.3, 19.05], [-2.48, 7.16, 19.7], [-0.77, 7.28, 20.56], [-3.52, -0.05, 20.54], [-5.75, 1.36, 20.69], [-0.03, 5.8, 21.61], [-0.02, 0.02, 21.8], [-6.79, 2.91, 22.82], [-1.57, 5.87, 23.0], [-6.79, 0.07, 22.77], [-2.54, -1.19, 23.29], [-6.8, 0.69, 36.23], [-1.62, 4.61, 35.81], [-6.99, -0.93, 35.84], [-6.03, -1.49, 34.17], [-6.87, 0.73, 33.82], [-4.77, -0.49, 33.48], [-0.78, 4.12, 32.1], [-6.14, -1.42, 31.75], [-7.03, 0.82, 31.4], [-6.05, 0.25, 30.01], [-0.96, 4.22, 29.65], [-6.31, -1.32, 29.31], [-0.85, 5.88, 27.9], [-6.19, 0.34, 27.6], [-1.1, 4.3, 27.2], [-0.09, 3.75, 25.76], [-1.01, 5.95, 25.47], [-6.31, 0.4, 25.21], [-0.82, 2.42, 36.23], [-3.12, 2.02, 35.81], [-1.0, 0.8, 35.84], [-0.04, 0.24, 34.17], [-0.89, 2.46, 33.82], [-6.26, -3.08, 33.48], [-2.27, 1.53, 32.1], [-0.16, 0.31, 31.75], [-1.05, 2.55, 31.4], [-0.06, 1.98, 30.01], [-2.45, 1.63, 29.65], [-0.34, 0.41, 29.31], [-2.34, 3.29, 27.89], [-0.22, 2.07, 27.59], [-2.59, 1.71, 27.18], [-1.6, 1.14, 25.7], [-2.43, 3.38, 25.43], [-0.26, 2.11, 25.31], [-2.32, -0.17, 36.23], [-4.62, -0.57, 35.81], [-2.5, 6.84, 35.84], [-1.54, 6.29, 34.17], [-2.39, -0.13, 33.82], [-0.28, 7.28, 33.48], [-3.77, -1.06, 32.1], [-1.66, 6.35, 31.75], [-2.54, -0.04, 31.4], [-1.56, -0.61, 30.01], [-3.94, -0.95, 29.65], [-1.82, 6.45, 29.31], [-3.83, 0.71, 27.89], [-1.72, -0.53, 27.56], [-4.07, -0.87, 27.21], [-3.1, -1.45, 25.72], [-4.0, 0.8, 25.42], [-1.81, -0.46, 25.21], [-5.31, 3.28, 36.23], [-0.13, 7.2, 35.81], [-5.49, 1.66, 35.84], [-4.53, 1.1, 34.17], [-5.38, 3.32, 33.82], [-3.27, 2.1, 33.48], [-6.76, 2.39, 32.1], [-4.65, 1.17, 31.75], [-5.53, 3.41, 31.4], [-4.55, 2.84, 30.01], [-6.94, 2.49, 29.65], [-4.81, 1.27, 29.31], [-6.83, 4.15, 27.91], [-4.71, 2.93, 27.58], [-7.08, 2.55, 27.21], [-6.12, 1.98, 25.72], [-6.94, 4.21, 25.6], [-4.83, 3.03, 25.31], [-3.81, 5.87, 36.23], [-6.11, -3.16, 35.81], [-4.0, 4.25, 35.84], [-3.03, 3.7, 34.17], [-3.88, 5.91, 33.82], [-1.78, 4.69, 33.48], [-5.27, 4.98, 32.1], [-3.15, 3.76, 31.75], [-4.04, 6.0, 31.4], [-3.06, 5.43, 30.01], [-5.44, 5.08, 29.66], [-3.32, 3.86, 29.31], [-5.33, -1.88, 27.91], [-3.21, 5.53, 27.6], [-5.57, 5.17, 27.24], [-4.59, 4.62, 25.74], [-5.41, -1.81, 25.56], [-3.32, 5.58, 25.27]], "relaxed_positions_A": [[-4.99, 2.88, 6.97], [-3.22, 2.94, 7.11], [-5.92, 4.38, 7.11], [-0.83, 1.32, 7.11], [-2.49, 1.44, 8.0], [-2.49, 4.32, 8.35], [-1.73, 2.78, 9.35], [-4.03, 1.43, 9.35], [-1.72, 0.11, 9.35], [-4.99, 2.88, 10.2], [-2.49, 1.44, 10.77], [-5.74, 1.57, 11.6], [-3.47, 2.88, 11.6], [-5.74, 4.19, 11.6], [-2.49, 4.32, 12.42], [-4.99, 2.88, 13.01], [-4.23, 1.31, 13.83], [-4.01, 4.32, 13.83], [-1.74, 3.01, 13.83], [-2.49, 1.44, 14.66], [-2.49, 4.32, 15.25], [-3.25, 0.13, 16.07], [-0.98, 1.44, 16.07], [-3.25, 2.75, 16.07], [-4.99, 2.88, 16.89], [-2.49, 1.44, 17.48], [-4.22, 4.18, 18.32], [-6.49, 2.88, 18.28], [-4.23, 1.56, 18.31], [-2.5, 4.33, 19.15], [-5.0, 2.87, 19.72], [-3.26, 2.95, 20.6], [-5.97, 4.35, 20.45], [-0.81, 1.38, 20.49], [-2.56, 1.39, 21.39], [-2.5, 4.41, 21.96], [-1.95, 3.05, 23.18], [-4.09, 1.24, 22.94], [-1.69, 0.21, 22.58], [-4.95, 2.87, 23.18], [-0.0, 2.88, 6.97], [-5.71, -1.38, 7.11], [-0.94, 4.38, 7.11], [-3.32, 5.63, 7.11], [-4.99, 5.76, 8.0], [-4.99, 0.0, 8.35], [-4.22, -1.54, 9.35], [-6.53, -2.88, 9.35], [-4.21, 4.42, 9.35], [-0.0, 2.88, 10.2], [-4.99, -2.88, 10.77], [-0.76, 1.57, 11.6], [-5.97, -1.44, 11.6], [-0.76, 4.19, 11.6], [-4.99, 0.0, 12.42], [0.0, 2.88, 13.01], [-6.72, -3.01, 13.83], [-6.5, 0.0, 13.83], [-4.23, -1.31, 13.83], [-4.99, 5.76, 14.66], [-4.99, 0.0, 15.25], [-5.74, 4.45, 16.07], [-3.47, 5.76, 16.07], [-5.74, -1.57, 16.07], [0.0, 2.88, 16.89], [-4.99, 5.76, 17.48], [-6.73, -0.12, 18.32], [-1.53, 2.9, 18.3], [-6.73, -2.73, 18.27], [-4.98, -0.01, 19.12], [-0.02, 2.91, 19.72], [-5.74, -1.33, 20.5], [-1.01, 4.33, 20.63], [-3.25, 5.66, 20.55], [-5.01, -2.87, 21.48], [-5.06, -0.04, 21.91], [-4.3, -1.52, 22.85], [-6.58, -2.9, 22.65], [-4.23, 4.44, 22.62], [-0.11, 2.82, 23.24], [-2.49, 7.2, 6.97], [-0.73, 7.26, 7.11], [-3.43, 0.06, 7.11], [-5.82, 1.32, 7.11], [-0.0, 5.76, 8.0], [-0.0, 0.0, 8.35], [-6.71, 2.78, 9.35], [-1.54, 5.75, 9.35], [-6.7, 0.11, 9.35], [-2.49, -1.44, 10.2], [-0.0, 5.76, 10.77], [-3.25, 5.89, 11.6], [-0.98, 7.2, 11.6], [-3.25, -0.13, 11.6], [0.0, 8.64, 12.42], [-2.49, 7.2, 13.01], [-1.74, 5.63, 13.83], [-1.51, 0.0, 13.83], [-6.72, 3.01, 13.83], [0.0, 5.76, 14.66], [0.0, 8.64, 15.25], [-0.76, 4.45, 16.07], [-5.97, 1.44, 16.07], [-0.76, 7.07, 16.07], [-2.49, 7.2, 16.89], [0.0, 5.76, 17.48], [-1.73, -0.13, 18.3], [-4.0, -1.44, 18.29], [-1.74, 5.88, 18.3], [-7.46, -4.31, 19.06], [-2.48, 7.19, 19.7], [-0.75, 7.28, 20.52], [-3.5, -0.02, 20.52], [-5.76, 1.34, 20.6], [-0.0, 5.79, 21.57], [-0.0, 0.01, 21.78], [-6.74, 2.89, 22.77], [-1.53, 5.82, 22.94], [-6.75, 0.05, 22.72], [-2.52, -1.27, 23.24], [-6.77, 0.63, 36.22], [-1.59, 4.55, 35.81], [-6.95, -0.99, 35.83], [-5.99, -1.55, 34.16], [-6.83, 0.67, 33.82], [-4.73, -0.55, 33.48], [-0.74, 4.06, 32.09], [-6.1, -1.48, 31.74], [-6.99, 0.76, 31.39], [-6.01, 0.19, 30.0], [-0.91, 4.15, 29.65], [-6.27, -1.39, 29.29], [-0.8, 5.81, 27.88], [-6.14, 0.27, 27.59], [-1.04, 4.23, 27.19], [-0.04, 3.67, 25.67], [-0.93, 5.86, 25.47], [-6.24, 0.33, 25.19], [-0.78, 2.36, 36.22], [-3.08, 1.95, 35.81], [-0.97, 0.73, 35.83], [-0.0, 0.18, 34.16], [-0.85, 2.39, 33.82], [-6.22, -3.14, 33.48], [-2.24, 1.47, 32.09], [-0.12, 0.25, 31.74], [-1.01, 2.48, 31.39], [-0.03, 1.92, 30.0], [-2.4, 1.56, 29.64], [-0.3, 0.35, 29.29], [-2.29, 3.22, 27.87], [-0.16, 2.0, 27.54], [-2.53, 1.64, 27.18], [-1.55, 1.07, 25.58], [-2.38, 3.28, 25.45], [-0.23, 2.04, 25.25], [-2.28, -0.24, 36.22], [-4.58, -0.64, 35.81], [-2.46, 6.78, 35.83], [-1.5, 6.22, 34.16], [-2.35, -0.2, 33.82], [-0.24, 7.22, 33.48], [-3.73, -1.12, 32.09], [-1.62, 6.29, 31.74], [-2.5, -0.11, 31.39], [-1.52, -0.67, 30.0], [-3.9, -1.03, 29.65], [-1.78, 6.39, 29.28], [-3.79, 0.64, 27.87], [-1.68, -0.6, 27.53], [-4.02, -0.95, 27.2], [-3.05, -1.53, 25.64], [-3.92, 0.73, 25.47], [-1.75, -0.54, 25.2], [-5.27, 3.22, 36.22], [-0.09, 7.14, 35.81], [-5.45, 1.6, 35.83], [-4.49, 1.04, 34.16], [-5.34, 3.26, 33.82], [-3.23, 2.04, 33.48], [-6.72, 2.33, 32.09], [-4.61, 1.11, 31.74], [-5.49, 3.35, 31.39], [-4.51, 2.78, 30.0], [-6.89, 2.43, 29.66], [-4.77, 1.21, 29.29], [-6.78, 4.08, 27.9], [-4.65, 2.86, 27.54], [-7.02, 2.49, 27.2], [-6.06, 1.92, 25.64], [-6.89, 4.14, 25.56], [-4.77, 2.94, 25.25], [-3.77, 5.81, 36.22], [-6.07, -3.23, 35.81], [-3.96, 4.19, 35.83], [-3.0, 3.63, 34.16], [-3.84, 5.85, 33.82], [-1.74, 4.63, 33.48], [-5.23, 4.92, 32.09], [-3.11, 3.7, 31.74], [-4.0, 5.94, 31.39], [-3.02, 5.37, 30.0], [-5.4, 5.02, 29.66], [-3.28, 3.79, 29.29], [-5.28, -1.95, 27.89], [-3.15, 5.44, 27.59], [-5.52, 5.09, 27.22], [-4.55, 4.54, 25.63], [-5.35, -1.89, 25.53], [-3.26, 5.49, 25.25]], "largest_force_eV_per_A": 0.086}, "run_times": ["structure search with the learned potential PET-MAD and D3 (210 atoms): 558 s on 16 vCPUs (AMD EPYC).", "r²SCAN+rVV10 potentials and edges of a bulk crystal in our DFT code (10 atoms): 5 s on 16 vCPUs (AMD EPYC).", "HSE06 band edges of a bulk crystal in our DFT code (10 atoms): 7 s on 16 vCPUs (AMD EPYC).", "r²SCAN+rVV10 relaxation of a slab in our DFT code, 3 runs (90 to 210 atoms): 75 to 516 s each on 16 vCPUs (AMD EPYC).", "r²SCAN+rVV10 single point of a slab in our DFT code, 3 runs (90 to 210 atoms): 52 to 434 s each on 16 vCPUs (AMD EPYC, Intel Xeon)."]}